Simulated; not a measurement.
{"formula": "RbK3P2O7", "space_group": "C222_1", "property": "band gap", "method": {"name": "HSE06, without phonons or spin–orbit coupling, but for the values that name the coupling", "program": "dft", "known_error": "In our tests on crystals other than halides to which it gave 4 to 6 eV, HSE06 missed 14 measured band gaps by 0.4 eV on average, nearly always too narrow, and 28 edges of absorption by as much, either way."}, "structure": {"cell": {"a": 6.026, "b": 10.297, "c": 14.41}, "sites": [["Rb", "4b", 0, 0.0449, 0.25], ["K", "4a", 0.0143, 0, 0], ["K", "8c", 0.0007, 0.3528, 0.0827], ["P", "8c", 0.0126, 0.3165, 0.8573], ["O", "4b", 0, 0.6299, 0.25], ["O", "8c", 0.0709, 0.1735, 0.8567], ["O", "8c", 0.1929, 0.3998, 0.9017], ["O", "8c", 0.2146, 0.3464, 0.6012]], "relaxed_in": "r²SCAN", "starting_structure": "a guess, made by putting other elements into another crystal's structure, and relaxing or resizing it with learned potentials"}, "values": {"band_gap_eV": 5.94, "gap_type": "direct", "valence_top_at": "Γ", "conduction_bottom_at": "Γ", "least_direct_gap_eV": 5.94, "band_gap_with_spin_orbit_eV": 5.94}, "ground_state": {"method": "r²SCAN", "program": "dft", "energy_above_hull_meV_per_atom": 0, "band_gap_eV": 4.89, "magnetic_order": "none"}, "notes_on_the_results": {"notes": ["Spin–orbit coupling doesn't change the gap in r²SCAN on this structure, and so is taken not to change HSE06's."]}, "run_times": {"this_property": ["HSE06 single point with band energies (26 atoms, 16 k-points, bands at 3 k-points): 39 s on 16 vCPUs (Intel Xeon).", "r²SCAN+SOC single point with band energies (26 atoms, 24 k-points, with a search for the band edges over many further k-points): 3.7 min on 16 vCPUs (Intel Xeon).", "Together these used 69 vCPU-minutes.", "Of these, the runs added for a study of the band edges with spin–orbit coupling (methods run: r²SCAN+SOC) used 59 vCPU-minutes.", "A calculation may also rest on runs that weren't added for it."]}}